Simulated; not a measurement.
{"formula": "Fr2TaBr6", "space_group": "Fm-3m", "property": "a calculation that gave no result", "of": {"calculation": "magnetocrystalline anisotropy", "settings": {"functional": "r2SCAN", "self-consistent": true}}, "method": {"name": "magnetocrystalline anisotropy, for the crystal as relaxed in r²SCAN+rVV10", "program": "dft"}, "notes": ["The remaining notes are on the crystal's structure and ground state.", "Nearly all the compounds of Fr from which the hull is built are copies of like elements' compounds, so a missing competing phase is likelier than usual.", "Without a U, the gap in r²SCAN+rVV10 of a compound with moments on an open d shell can be several times too narrow.", "The magnetic orders were compared without spin–orbit coupling, which is strong on Ta, and can change which is lowest.", "r²SCAN+rVV10 can choose the wrong magnetic order, or give one to a crystal that really has none."], "caution": "The crystal's structure or ground state is in some doubt; see the notes after the results.", "structure": {"cell": {"a": 10.806}, "sites": [["Fr", "8c", 0.25, 0.25, 0.25], ["Ta", "4a", 0, 0, 0], ["Br", "24e", 0.2383, 0, 0]], "relaxed_in": "r²SCAN+rVV10", "starting_structure": "a guess, made by putting other elements into another crystal's structure, with its cell estimated from like compounds, by learned potentials and a fit to DFT's volumes"}, "ground_state": {"method": "r²SCAN+rVV10", "program": "dft", "energy_above_hull_meV_per_atom": 0, "magnetic_order": "ferromagnetic"}, "notes_on_the_results": {"notes": ["No orbital moments are given, since with spin–orbit coupling it is left with under 0.1 eV of gap. The finest k-mesh has 64 points, with a smearing of 0.05 eV. By its cubic symmetry the crystal has no anisotropy of second order.", "The remaining notes are on the crystal's structure and ground state.", "A distortion to a lower symmetry strains the crystal by up to 0.6% and shifts atoms by up to 0.02 Å, which is averaged out in the structure that is given."]}, "run_times": {"this_calculation": ["r²SCAN single point with force-theorem magnetic anisotropy, stopped by an error (9 atoms, 4×4×4 k-mesh, spin-polarised): 55 s on 16 vCPUs (Intel Xeon).", "r²SCAN single point (9 atoms, 4×4×4 k-mesh, spin-polarised): 49 s on 4 vCPUs (Intel Xeon).", "pymatgen, Ewald sums of magnetic dipoles: 1 s on 4 vCPUs (AMD EPYC).", "r²SCAN+SOC single point (9 atoms, 4×4×4 k-mesh): 3.2 min on 4 vCPUs (Intel Xeon).", "Together these used 31 vCPU-minutes."]}}